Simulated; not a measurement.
{"material": "F-43m TiPtGe(110) on P2₁/m ZrS₃(001)", "family": "junctions of semiconductors and insulators", "design": {"substrate": "ZrS3", "film": "TiPtGe", "fit": 1}, "method": "One abrupt interface between two stoichiometric slabs in vacuum, at 0 K, with the film strained to the substrate. Indices are on the axes of each space group's standard setting. Each crystal was relaxed beforehand in r²SCAN+rVV10 in VASP. The learned potential PET-MAD ranked its faces and endings, and with D3 chose the arrangement, and but for magnetic metals and some other magnets set the film's thinning and inner displacements and each slab's far face, which DFT holds as they are. r²SCAN+rVV10 in our DFT code (PAW, 480 eV, dipole correction) relaxed up to 6 Å on each side of the interface, and the same atoms of each slab alone, for up to three pairs of endings. The values are those of the pair with the highest work of separation less the cost of its two cuts, which is the potential's less what the bare slabs gain in DFT. Band edges are those of the unstrained bulk crystals in HSE06, plus any spin–orbit shift from r²SCAN in VASP, lined up by the atoms' potentials in each slab's middle, and followed to the interface along any field there.", "check_against_measurements": {"summary": "The valence offsets were compared with published measurements on 103 pairs, whatever face was measured, and the conduction offsets on 40, many of them derived from measured gaps. They were 0.91 and 0.93 eV off (root mean square). Half of the valence offsets were within 0.38 eV, but 19 missed by over 1 eV, and the worst by 3.9 eV. Sorted afterwards, those with a face that is said to be made neutral by a partly filled plane, or with a warning of a field, did no better than predicting no change, and those with a gap of over 6 eV were about 1.2 eV off. The work and the dipole are unchecked. About a fifth of the library was added after this comparison: most of its magnets, ordered alloys and semimetals, every crystal of over 24 atoms, and those with Pr, Nd or a noble gas.", "properties": {"valence offset": {"bar": "missed, with a mean error in a change of 0.92 eV, against a bar of 0.35 and 1.76 for predicting no change", "least_change_taken_as_resolved": "0.95 eV"}, "conduction offset": {"bar": "missed, with a mean error in a change of 0.70 eV, against a bar of 0.35 and 1.42 for predicting no change", "least_change_taken_as_resolved": "0.95 eV"}}}, "known_limit": "Our DFT code often warns that a k-mesh, which is shifted off Γ, lacks the crystal's symmetry. For 107 bulk crystals with that warning, the HSE06 gaps were within 0.1 eV of VASP's. Its effect on the slabs is untested.", "warnings": ["Nothing tests how far the two crystals would react in time, or whether this interface could be grown. Other faces, endings or oxygen contents can give very different values."], "caution": "Some of these results are doubtful; see the notes after them.", "substrate": {"formula": "ZrS3", "space_group": "P2_1/m", "lattice_lengths_A": [5.143, 3.637, 9.022], "face": "(001)", "cells_in_the_ending": 1, "outer_planes_before_relaxing": "S₂, Zr at 1.6 Å, S at 2.5 Å", "on_the_relaxed_bare_face": "each element's outermost atom lies at a depth of 0.0 Å for S and 1.6 Å for Zr", "hse06_gap_eV": 1.97, "r2scan_rvv10_gap_without_spin_orbit_coupling_eV": 1.43, "spin_orbit_coupling_included": true, "bare_ionisation_energy_eV": 6.61, "bare_electron_affinity_eV": 4.64}, "film": {"formula": "TiPtGe", "space_group": "F-43m", "lattice_lengths_A": [5.937, 5.937, 5.937], "face": "(110)", "cells_in_the_ending": 1, "outer_planes_before_relaxing": "TiPtGe, TiPtGe at 2.1 Å", "on_the_relaxed_bare_face": "each element's outermost atom lies at a depth of 0.0 Å for Ge, 0.1 Å for Ti and 0.2 Å for Pt", "note": "The lattice lengths are the unstrained crystal's, and the bare levels the strained film's.", "hse06_gap_eV": 1.5, "r2scan_rvv10_gap_without_spin_orbit_coupling_eV": 1.1, "spin_orbit_coupling_included": true, "bare_ionisation_energy_eV": 4.76, "bare_electron_affinity_eV": 3.25}, "fit": "3 cells of TiPtGe(110) on 4 of ZrS₃(001), with [1-1-2] along [010], in 74.8 Å² and 195 atoms; the film is strained by +0.0% and +0.0% in the plane and +0.0% along its normal", "values": {"valence_offset_eV": 1.45, "conduction_offset_eV": 0.99, "work_of_separation_J_per_m2": 1.52, "shortest_distance_across_A": 2.28, "interface_dipole_eV": -0.4, "alignment": "staggered (type II), with the lower conduction edge in ZrS₃ and the higher valence edge in TiPtGe"}, "standard_errors": {}, "definitions": {"valence_offset_eV": "The film's valence edge less the substrate's.", "conduction_offset_eV": "The film's conduction edge less the substrate's.", "work_of_separation_J_per_m2": "The energy to part the interface into two relaxed slabs, with the film still strained.", "shortest_distance_across_A": "The shortest distance between an atom of the substrate and one of the film.", "interface_dipole_eV": "How far joining raises the film's levels against the substrate's, from where a common vacuum level puts them."}, "search": ["the learned potential PET-MAD, with D3's dispersion, relaxed 32 placings, and has a work of separation of 1.72 J/m² for this one", "ZrS₃ ends, before relaxing and in one cell of its face, in S₂, Zr at 1.6 Å, S at 2.5 Å", "TiPtGe ends, before relaxing and in one cell of its face, in TiPtGe, TiPtGe at 2.1 Å"], "other_endings": [], "bonding": "shortest distance across 2.28 Å (Ge–S, the film's atom first); contacts within 1.17 times their covalent radii and 0.7 Å of both atoms' shortest: Ge–S 2.7 per nm² at 2.28–2.52 Å, Pt–S 4.0 per nm² at 2.37–2.70 Å, Ti–S 8.0 per nm² at 2.44–2.98 Å", "structure": {"cell_A": [[7.273, 0.0, 0.0], [0.0, 10.286, 0.0], [0.0, 0.0, 60.48]], "symbols": "S S Zr S S Zr S S S S Zr S S Zr S S S S Zr S S Zr S S S S Zr S S Zr S S S S Zr S S Zr S S S S Zr S S Zr S S S S Zr S S Zr S S S S Zr S S Zr S S S S Zr S S Zr S S S S Zr S S Zr S S S S Zr S S Zr S S S S Zr S S Zr S S Ti Pt Ge Ti Pt Ge Ti Pt Ge Ti Pt Ge Ti Pt Ge Ti Pt Ge Ti Pt Ge Ti Pt Ge Ti Pt Ge Ti Pt Ge Ti Pt Ge Ti Pt Ge Ti Pt Ge Ti Pt Ge Ti Pt Ge Ti Pt Ge Ti Pt Ge Ti Pt Ge Ti Pt Ge Ti Pt Ge Ti Pt Ge Ti Pt Ge Ti Pt Ge Ti Pt Ge Ti Pt Ge Ti Pt Ge Ti Pt Ge Ti Pt Ge Ti Pt Ge Ti Pt Ge Ti Pt Ge Ti Pt Ge Ti Pt Ge", "substrate_atoms": 96, "positions_from_the_learned_potential_A": [[0.91, 5.06, 6.67], [0.9, 1.98, 6.68], [2.73, 0.95, 8.25], [2.73, 3.52, 9.16], [0.91, 0.94, 10.11], [0.91, 3.52, 11.02], [2.73, 2.47, 12.58], [2.73, 4.54, 12.6], [0.91, 1.09, 15.62], [0.91, 3.15, 15.64], [2.73, 2.11, 17.2], [2.73, 4.68, 18.1], [0.91, 2.11, 19.07], [0.91, 4.68, 19.97], [2.73, 3.64, 21.53], [2.73, 0.56, 21.55], [0.91, 2.25, 24.57], [0.91, 4.31, 24.59], [2.73, 3.27, 26.15], [2.76, 0.7, 27.2], [0.88, 3.27, 28.0], [0.89, 0.69, 28.95], [2.78, 4.73, 30.22], [1.37, 2.2, 30.87], [0.91, 10.2, 6.67], [0.9, 7.12, 6.68], [2.73, 6.09, 8.25], [2.73, 8.66, 9.16], [0.91, 6.08, 10.11], [0.91, 8.66, 11.02], [2.73, 7.62, 12.58], [2.73, 9.68, 12.6], [0.91, 6.23, 15.62], [0.91, 8.29, 15.64], [2.73, 7.25, 17.2], [2.73, 9.82, 18.1], [0.91, 7.25, 19.07], [0.91, 9.82, 19.97], [2.73, 8.78, 21.53], [2.73, 5.7, 21.55], [0.91, 7.39, 24.57], [0.91, 9.46, 24.59], [2.73, 8.42, 26.15], [2.73, 5.84, 26.99], [0.94, 8.41, 28.02], [0.92, 5.88, 28.83], [2.72, 9.71, 30.76], [2.83, 6.81, 30.51], [4.55, 5.06, 6.67], [4.54, 1.98, 6.68], [6.36, 0.95, 8.25], [6.36, 3.52, 9.16], [4.54, 0.94, 10.11], [4.55, 3.52, 11.02], [6.36, 2.47, 12.58], [6.36, 4.54, 12.6], [4.55, 1.09, 15.62], [4.55, 3.15, 15.64], [6.36, 2.11, 17.2], [6.36, 4.68, 18.1], [4.55, 2.11, 19.07], [4.55, 4.68, 19.97], [6.36, 3.64, 21.53], [6.36, 0.56, 21.55], [4.55, 2.25, 24.57], [4.55, 4.31, 24.59], [6.36, 3.27, 26.15], [6.31, 0.71, 27.19], [4.56, 3.26, 28.03], [4.53, 0.78, 29.1], [6.32, 4.94, 30.43], [4.71, 2.45, 31.15], [4.55, 10.2, 6.67], [4.54, 7.12, 6.68], [6.36, 6.09, 8.25], [6.36, 8.66, 9.16], [4.54, 6.08, 10.11], [4.55, 8.66, 11.02], [6.36, 7.62, 12.58], [6.36, 9.68, 12.6], [4.55, 6.23, 15.62], [4.55, 8.29, 15.64], [6.36, 7.25, 17.2], [6.36, 9.82, 18.1], [4.55, 7.25, 19.07], [4.55, 9.82, 19.97], [6.36, 8.78, 21.53], [6.36, 5.7, 21.55], [4.55, 7.39, 24.57], [4.55, 9.46, 24.59], [6.36, 8.42, 26.15], [6.4, 5.86, 26.99], [4.53, 8.45, 28.03], [4.58, 5.91, 28.78], [6.39, 9.92, 30.49], [6.41, 7.05, 30.37], [0.93, 0.46, 53.72], [5.78, 9.88, 53.65], [3.38, 9.01, 53.81], [4.57, 0.45, 51.69], [2.14, 9.88, 51.66], [2.18, 2.14, 51.65], [0.94, 0.44, 49.57], [5.79, 9.86, 49.59], [3.37, 9.0, 49.58], [4.58, 0.44, 47.49], [2.15, 9.87, 47.49], [2.15, 2.15, 47.49], [0.94, 0.44, 45.39], [5.79, 9.87, 45.39], [3.37, 9.01, 45.39], [4.58, 0.44, 43.29], [2.15, 9.87, 43.29], [2.15, 2.15, 43.29], [0.94, 0.44, 41.19], [5.79, 9.87, 41.2], [3.37, 9.01, 41.2], [4.58, 0.44, 39.1], [2.15, 9.87, 39.1], [2.15, 2.15, 39.1], [0.96, 0.42, 36.97], [5.8, 9.88, 37.0], [3.37, 9.02, 36.98], [4.63, 0.42, 34.9], [2.2, 9.87, 34.8], [2.15, 2.12, 34.92], [1.13, 0.4, 32.43], [5.99, 9.75, 32.85], [3.61, 8.96, 32.91], [3.35, 3.88, 53.72], [0.93, 3.02, 53.65], [5.8, 2.15, 53.81], [6.99, 3.88, 51.69], [4.57, 3.02, 51.66], [4.6, 5.57, 51.65], [3.37, 3.87, 49.57], [0.95, 3.0, 49.59], [5.8, 2.15, 49.58], [7.0, 3.87, 47.49], [4.58, 3.01, 47.49], [4.58, 5.58, 47.49], [3.36, 3.87, 45.39], [0.94, 3.01, 45.39], [5.79, 2.15, 45.39], [7.0, 3.87, 43.29], [4.58, 3.01, 43.29], [4.58, 5.58, 43.29], [3.36, 3.87, 41.19], [0.94, 3.01, 41.2], [5.79, 2.15, 41.2], [7.0, 3.87, 39.1], [4.58, 3.01, 39.1], [4.58, 5.58, 39.1], [3.36, 3.87, 37.0], [0.94, 2.99, 37.02], [5.78, 2.15, 37.0], [6.96, 3.89, 34.99], [4.53, 3.01, 34.88], [4.56, 5.57, 34.9], [3.3, 3.77, 32.6], [0.87, 3.04, 33.01], [5.9, 1.98, 33.04], [5.78, 7.31, 53.72], [3.36, 6.45, 53.65], [0.96, 5.58, 53.81], [2.14, 7.3, 51.69], [6.99, 6.45, 51.66], [7.02, 9.0, 51.65], [5.79, 7.29, 49.57], [3.37, 6.43, 49.59], [0.95, 5.57, 49.58], [2.15, 7.29, 47.49], [7.0, 6.44, 47.49], [7.0, 9.01, 47.49], [5.79, 7.29, 45.39], [3.36, 6.44, 45.39], [0.94, 5.58, 45.39], [2.15, 7.29, 43.29], [7.0, 6.44, 43.29], [7.0, 9.01, 43.29], [5.79, 7.29, 41.19], [3.36, 6.44, 41.2], [0.94, 5.58, 41.2], [2.15, 7.29, 39.1], [7.0, 6.44, 39.1], [7.0, 9.01, 39.1], [5.77, 7.31, 37.04], [3.36, 6.44, 37.01], [0.95, 5.56, 37.05], [2.15, 7.3, 34.94], [6.98, 6.46, 35.03], [7.07, 9.0, 34.93], [5.95, 7.15, 32.78], [3.41, 6.44, 32.89], [0.96, 5.57, 33.03]], "relaxed_positions_A": [[0.91, 5.06, 6.67], [0.9, 1.98, 6.68], [2.73, 0.95, 8.25], [2.73, 3.52, 9.16], [0.91, 0.94, 10.11], [0.91, 3.52, 11.02], [2.73, 2.47, 12.58], [2.73, 4.54, 12.6], [0.91, 1.09, 15.62], [0.91, 3.15, 15.64], [2.73, 2.11, 17.2], [2.73, 4.68, 18.1], [0.91, 2.11, 19.07], [0.91, 4.68, 19.97], [2.73, 3.64, 21.53], [2.73, 0.56, 21.55], [0.91, 2.25, 24.57], [0.91, 4.31, 24.59], [2.73, 3.27, 26.15], [2.76, 0.7, 27.16], [0.88, 3.28, 27.98], [0.9, 0.69, 28.96], [2.75, 4.77, 30.31], [1.41, 2.14, 30.81], [0.91, 10.2, 6.67], [0.9, 7.12, 6.68], [2.73, 6.09, 8.25], [2.73, 8.66, 9.16], [0.91, 6.08, 10.11], [0.91, 8.66, 11.02], [2.73, 7.62, 12.58], [2.73, 9.68, 12.6], [0.91, 6.23, 15.62], [0.91, 8.29, 15.64], [2.73, 7.25, 17.2], [2.73, 9.82, 18.1], [0.91, 7.25, 19.07], [0.91, 9.82, 19.97], [2.73, 8.78, 21.53], [2.73, 5.7, 21.55], [0.91, 7.39, 24.57], [0.91, 9.46, 24.59], [2.73, 8.42, 26.15], [2.75, 5.84, 26.98], [0.93, 8.41, 27.99], [0.93, 5.86, 28.82], [2.76, 9.66, 30.74], [2.73, 6.94, 30.38], [4.55, 5.06, 6.67], [4.54, 1.98, 6.68], [6.36, 0.95, 8.25], [6.36, 3.52, 9.16], [4.54, 0.94, 10.11], [4.55, 3.52, 11.02], [6.36, 2.47, 12.58], [6.36, 4.54, 12.6], [4.55, 1.09, 15.62], [4.55, 3.15, 15.64], [6.36, 2.11, 17.2], [6.36, 4.68, 18.1], [4.55, 2.11, 19.07], [4.55, 4.68, 19.97], [6.36, 3.64, 21.53], [6.36, 0.56, 21.55], [4.55, 2.25, 24.57], [4.55, 4.31, 24.59], [6.36, 3.27, 26.15], [6.3, 0.73, 27.18], [4.54, 3.29, 28.03], [4.49, 0.79, 29.13], [6.35, 4.94, 30.42], [4.77, 2.41, 31.14], [4.55, 10.2, 6.67], [4.54, 7.12, 6.68], [6.36, 6.09, 8.25], [6.36, 8.66, 9.16], [4.54, 6.08, 10.11], [4.55, 8.66, 11.02], [6.36, 7.62, 12.58], [6.36, 9.68, 12.6], [4.55, 6.23, 15.62], [4.55, 8.29, 15.64], [6.36, 7.25, 17.2], [6.36, 9.82, 18.1], [4.55, 7.25, 19.07], [4.55, 9.82, 19.97], [6.36, 8.78, 21.53], [6.36, 5.7, 21.55], [4.55, 7.39, 24.57], [4.55, 9.46, 24.59], [6.36, 8.42, 26.15], [6.36, 5.86, 26.99], [4.53, 8.46, 28.01], [4.54, 5.92, 28.85], [6.38, 9.88, 30.42], [6.45, 7.06, 30.32], [0.98, 0.38, 53.72], [5.83, 9.8, 53.65], [3.43, 8.93, 53.81], [4.62, 0.37, 51.7], [2.19, 9.8, 51.66], [2.23, 2.06, 51.65], [0.99, 0.36, 49.57], [5.84, 9.78, 49.59], [3.42, 8.92, 49.58], [4.63, 0.36, 47.49], [2.2, 9.79, 47.49], [2.2, 2.07, 47.49], [0.99, 0.36, 45.39], [5.84, 9.79, 45.39], [3.42, 8.93, 45.39], [4.63, 0.36, 43.29], [2.2, 9.79, 43.3], [2.2, 2.07, 43.3], [0.99, 0.36, 41.2], [5.84, 9.79, 41.2], [3.42, 8.93, 41.2], [4.63, 0.36, 39.1], [2.2, 9.79, 39.1], [2.2, 2.07, 39.1], [1.01, 0.34, 36.96], [5.85, 9.8, 37.0], [3.41, 8.94, 36.98], [4.68, 0.34, 34.86], [2.25, 9.79, 34.81], [2.22, 2.04, 34.92], [1.16, 0.31, 32.45], [6.06, 9.65, 32.83], [3.68, 8.85, 32.94], [3.4, 3.81, 53.72], [0.99, 2.94, 53.65], [5.86, 2.07, 53.81], [7.04, 3.8, 51.7], [4.62, 2.94, 51.66], [4.65, 5.49, 51.65], [3.42, 3.79, 49.57], [1.0, 2.92, 49.59], [5.85, 2.07, 49.58], [7.05, 3.79, 47.49], [4.63, 2.93, 47.49], [4.63, 5.5, 47.49], [3.41, 3.79, 45.39], [0.99, 2.93, 45.39], [5.84, 2.07, 45.39], [7.05, 3.79, 43.29], [4.63, 2.93, 43.3], [4.63, 5.5, 43.3], [3.41, 3.79, 41.2], [0.99, 2.93, 41.2], [5.84, 2.07, 41.2], [7.05, 3.79, 39.1], [4.63, 2.93, 39.1], [4.63, 5.5, 39.1], [3.41, 3.78, 36.99], [1.0, 2.91, 37.02], [5.83, 2.07, 37.0], [7.03, 3.81, 34.96], [4.6, 2.93, 34.88], [4.63, 5.47, 34.9], [3.37, 3.71, 32.65], [0.97, 2.93, 33.0], [5.96, 1.91, 33.02], [5.83, 7.23, 53.72], [3.41, 6.37, 53.65], [1.01, 5.5, 53.81], [2.2, 7.23, 51.7], [7.04, 6.37, 51.66], [7.08, 8.92, 51.65], [5.84, 7.21, 49.57], [3.42, 6.35, 49.59], [1.0, 5.5, 49.58], [2.2, 7.21, 47.49], [7.05, 6.36, 47.49], [7.05, 8.93, 47.49], [5.84, 7.21, 45.39], [3.41, 6.36, 45.39], [0.99, 5.5, 45.39], [2.2, 7.21, 43.29], [7.05, 6.36, 43.3], [7.05, 8.93, 43.3], [5.84, 7.21, 41.2], [3.41, 6.36, 41.2], [0.99, 5.5, 41.2], [2.2, 7.21, 39.1], [7.05, 6.36, 39.1], [7.05, 8.93, 39.1], [5.81, 7.24, 37.04], [3.41, 6.36, 37.0], [1.0, 5.48, 37.04], [2.19, 7.21, 34.9], [7.03, 6.37, 35.03], [7.12, 8.92, 34.92], [6.05, 7.01, 32.76], [3.46, 6.34, 32.91], [0.99, 5.5, 32.99]], "largest_force_eV_per_A": 0.117}, "notes_on_the_results": {"warnings": ["Alone, the slab of TiPtGe has states deep in its gap, as a face that isn't fully reconstructed does. Its bare levels, the dipole and the work may therefore be far from a real surface's, and so may the line-up where the crystals hardly bond.", "The joined cell has rearranged, moving an atom of S in ZrS₃ by 1.9 Å, and another search could end elsewhere.", "The crystals have begun to react or mix, and the values include that. These atoms have lost at least half of their shortest bonds to their own crystal, and are bonded to the other: 2 S of ZrS₃ (from S to Pt), 1 S of ZrS₃ (from S to Ti) and 1 S of ZrS₃ (from S to Ge)."]}, "run_times": ["structure search with the learned potential PET-MAD and D3 (195 atoms): 199 s on 16 vCPUs (Intel Xeon).", "r²SCAN+rVV10 potentials and edges of a bulk crystal in our DFT code, 2 runs (3 to 8 atoms): 5 to 8 s each on 16 vCPUs (AMD EPYC).", "HSE06 band edges of a bulk crystal in our DFT code, 2 runs (3 to 8 atoms): 8 to 9 s each on 16 vCPUs (AMD EPYC).", "r²SCAN+rVV10 relaxation of a slab in our DFT code, 3 runs (96 to 195 atoms): 127 to 1,050 s each on 16 vCPUs (Intel Xeon).", "r²SCAN+rVV10 single point of a slab in our DFT code, 3 runs (96 to 195 atoms): 70 to 331 s each on 16 vCPUs (Intel Xeon)."]}